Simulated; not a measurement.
{"series": "Thermal ALD on Mo₅Si₃(110) with SiH2I2", "what_changes": "the metal's precursor", "about": "These values are gathered from the members' own records, and the series may have further members that aren't given here. A pair of members is compared in the methods that have both. The methods disagree on it if two put it in opposite orders, each by more than any stated margin, and it's otherwise too close to tell if one is within that margin. Signs are counted likewise. A percentage is null where the mean size is within the margin. Agreement between methods doesn't show that they're right.", "quantities": [{"quantity": "the lowest temperature at which the precursor by itself goes on depositing its metal, or a carbide, nitride, oxide or phosphide of it, in K", "methods_and_checks": ["Our own mean-field simulations of thermal ALD on one face of the film, every 25 °C from 50 to 650 °C, with rate constants from plane-wave DFT: rev-vdW-DF2's structures and vibrations, and each functional's single points. Doses are 10 Pa of the precursor for 2 s and 100 Pa of each co-reactant for 10 s. optB88-vdW is close kin to rev-vdW-DF2, and RPBE has no dispersion, which can give a molecule a false barrier to landing. The model has only the film's own surface and buries free carbon only where a quantity says so, so it can miss the decomposition that ends a real window. It assumes that by-products never return, so that an uphill cycle can run, that a dose of Si or B limits itself, and that just one layer of a compound film can react in a cycle, and mixes freely. It also assumes that H and a co-reactant's own species don't crowd the precursor's, though in DFT's layers they do. Many windows rest on that, so a note gives rev-vdW-DF2's value with shared crowding where it differs. Each cycle has its own list of steps, whose choice can change a carbon-bearing precursor's growth hundreds of times, and decide whether there is any. A full layer can jam, since a step's products need their whole size in it, which can give a false lack of growth. Growth can be very sensitive to those sizes: making one residue 7% smaller cut one cycle's a hundredfold, and giving fragments that differ only in H their own sizes, in place of one, moved some onsets by over 200 K, in several functionals alike. Growth counts as the film's where it's near its composition, the precursor doesn't go on depositing with its residues, and no one foreign solid stays favoured, with over one atom a nm² of its foreign elements on the face, through all the doses (in unlimited growth, the precursor's) of the last cycle, or of most of the last ones where they swing. One usually is after some dose, so a real film may be impure. Growth doesn't count as self-limited where a longer dose of the precursor, or of a co-reactant with Al or Zn, was found to raise the deposit steeply, to several layers. All four functionals put every checked deposition from a halide, a carbonyl or RuO4 too far uphill, by about half of its enthalpy's mean size, so a lack of growth, or etching, may be false even where they agree. This model missed our pass mark against published processes (70% of each outcome right, and temperatures within 50 K, better than guessing their median and 75% in order). So did an earlier version, whose cases guided its changes. It ran at its own doses, on flat faces, and is fitted to no case, but wasn't built blind to any. Growth counted, self-limited or not, at any temperature that the paper tried, unless one foreign solid stayed favoured. The figures are rev-vdW-DF2's. Its new cases are too few for a pass. Of 6 processes that grew the metal, it grew it in 3, but all of those are just old cases with one more dose. In 6 that grew an oxide or a nitride, it grew no metal, but nothing else either. For 7 precursors, its temperatures of decomposition were a mean 219 K from the published ones (42% of the absolute temperature; +162 K with its sign), or 120 K (23%; +40 K) if their carbon can become graphite, against 85 K for guessing their median. Many of the published ones are only upper bounds, and one is disputed. On the old cases, which are no test of the changes, it grew the metal in 19 of the 24 that did (RPBE in 4, and rev-vdW-DF2 in 2 if every adsorbate crowds every other), and wrongly in 3 of the 11 that didn't. It was off by 78 K (16%; +58 K) in 18 lowest reported temperatures of growth, against 47 K for guessing, and by 267 K (50%; +255 K) in 8 of decomposition, or 126 K (24%; +37 K) with graphite, against 86 K. Temperatures outside 50 to 650 °C count as those ends, and without graphite 9 of the 15 precursors didn't decompose below 650 °C. Most of the processes that grew the metal burn the ligands of Ru, Rh or Ir, and none confirms the model's growth from a chloride, or of a silicide or an aluminide. The model also missed our pass mark on published processes for Co, Cu, Ni, Pt, W and four nitrides, with no silicide or aluminide among them. They were listed beforehand, but the model was then changed after runs on closely related cycles, and a few weren't calculated. In rev-vdW-DF2 it grew the metal in 13 of 15 that did (7 if every adsorbate crowds every other, and 4 in RPBE), though two of those were only a Cu precursor's own decomposition. The count stayed at 13 until more of nitrogen's steps were added, which made it 14, but that came after these results had been seen, so the gain is no test. It grew the metal in just 2 of 12 more that had been set aside as poorer tests. It grew a conducting nitride in 2 of 10 that did, and only from 450 °C. Of 28 that gave an oxide, another nitride or nothing, it wrongly grew the conductor in 11 (4 with that crowding), and nothing in 14. With O₂ or O₃ as the only co-reactant, all 12 processes of Co, Cu, Ni and W really gave oxides, but it gave the metal in 7. It was off by a mean 122 K (23% of the absolute temperature; +89 K with its sign) in 11 lowest reported temperatures of growth, most of all on the nitrides, against 79 K for guessing their median. In 11 temperatures of decomposition, many only bounds and none on Cu or Ni, it was off by 264 K (51%; +264 K), or 135 K (26%; +84 K) with graphite, against 66 K. Those figures count as 650 °C the 2 that didn't grow below that, and the 7 that didn't decompose (1 with graphite)."], "members": [{"member": "Mo((CH3)3CN)2(N(CH3)2)2", "note": "No temperature can be given in RPBE. Any metal from the precursor by itself grows at this compound face's rates, though it would soon cover the face, so such growth may be false. The precursor's carbon has no sink in the model's main runs, so any that stays shuts the face, and limits the growth by assumption. A lack of deposition by the precursor alone, or a window's upper end, is therefore no sign that it's stable. In the other limit, if its carbon can also become graphite with no barrier, which may be too easy, the precursor alone first goes on depositing at 475 °C in rev-vdW-DF2. Only bare C atoms and chains become graphite, so any other fragments can jam the face, and delay that by over 100 K. Near or below the simulated amounts of N*, DFT's layers rebuild the face or react, so their saturation is unsure, and a real face may go on reacting.", "rev-vdW-DF2": 748.0, "r²SCAN+rVV10": 848.0, "optB88-vdW": 798.0}, {"member": "Mo(C6H6)2", "note": "No temperature can be given in rev-vdW-DF2, r²SCAN+rVV10, optB88-vdW and RPBE. The precursor's carbon has no sink in the model's main runs, so any that stays shuts the face, and limits the growth by assumption. A lack of deposition by the precursor alone, or a window's upper end, is therefore no sign that it's stable. In the other limit, if its carbon can also become graphite with no barrier, which may be too easy, the precursor alone first goes on depositing at 500 °C in rev-vdW-DF2. Only bare C atoms and chains become graphite, so any other fragments can jam the face, and delay that by over 100 K."}, {"member": "Mo(CO)6", "note": "No temperature can be given in RPBE. Any metal from the precursor by itself grows at this compound face's rates, though it would soon cover the face, so such growth may be false. The precursor's carbon has no sink in the model's main runs, so any that stays shuts the face, and limits the growth by assumption. A lack of deposition by the precursor alone, or a window's upper end, is therefore no sign that it's stable. In the other limit, if its carbon can also become graphite with no barrier, which may be too easy, the precursor alone first goes on depositing at 450 °C in rev-vdW-DF2. Only bare C atoms and chains become graphite, so any other fragments can jam the face, and delay that by over 100 K.", "rev-vdW-DF2": 723.0, "r²SCAN+rVV10": 648.0}, {"member": "Mo(N(CH3)2)4", "note": "No temperature can be given in RPBE. Any metal from the precursor by itself grows at this compound face's rates, though it would soon cover the face, so such growth may be false. The precursor's carbon has no sink in the model's main runs, so any that stays shuts the face, and limits the growth by assumption. A lack of deposition by the precursor alone, or a window's upper end, is therefore no sign that it's stable. In the other limit, if its carbon can also become graphite with no barrier, which may be too easy, the precursor alone first goes on depositing at 200 °C in rev-vdW-DF2. Only bare C atoms and chains become graphite, so any other fragments can jam the face, and delay that by over 100 K.", "rev-vdW-DF2": 473.0, "r²SCAN+rVV10": 498.0, "optB88-vdW": 473.0}, {"member": "MoBr4", "note": "None up to 923 K in RPBE. Any metal from the precursor by itself grows at this compound face's rates, though it would soon cover the face, so such growth may be false. MoBr3 leaves as fast as its vapour pressure in the model allows at 400 °C in r²SCAN+rVV10. That rate is an upper bound, and the pressure can be several powers of ten off, so any etching, onset or end of growth there is unsure.", "rev-vdW-DF2": 823.0, "r²SCAN+rVV10": 873.0, "optB88-vdW": 798.0}, {"member": "MoCl4", "note": "None up to 923 K in rev-vdW-DF2, r²SCAN+rVV10, optB88-vdW and RPBE. MoCl3 leaves as fast as its vapour pressure in the model allows at 350 °C in r²SCAN+rVV10; 375 °C in optB88-vdW. That rate is an upper bound, and the pressure can be several powers of ten off, so any etching, onset or end of growth there is unsure."}, {"member": "MoCl5", "note": "None up to 923 K in rev-vdW-DF2, r²SCAN+rVV10, optB88-vdW and RPBE."}, {"member": "MoF5", "note": "None up to 923 K in rev-vdW-DF2, optB88-vdW and RPBE. Any metal from the precursor by itself grows at this compound face's rates, though it would soon cover the face, so such growth may be false. MoF4 leaves as fast as its vapour pressure in the model allows at 100 to 150 °C in rev-vdW-DF2; 200 to 275 °C in r²SCAN+rVV10; 150 to 225 °C in optB88-vdW. That rate is an upper bound, and the pressure can be several powers of ten off, so any etching, onset or end of growth there is unsure. Near or below the simulated amounts of F*, DFT's layers rebuild the face or react, so their saturation is unsure, and a real face may go on reacting.", "r²SCAN+rVV10": 523.0}, {"member": "MoF6", "note": "None up to 923 K in rev-vdW-DF2, r²SCAN+rVV10, optB88-vdW and RPBE. Near or below the simulated amounts of F*, DFT's layers rebuild the face or react, so their saturation is unsure, and a real face may go on reacting."}, {"member": "MoH2Cp2", "note": "No temperature can be given in rev-vdW-DF2, r²SCAN+rVV10, optB88-vdW and RPBE. The precursor's carbon has no sink in the model's main runs, so any that stays shuts the face, and limits the growth by assumption. A lack of deposition by the precursor alone, or a window's upper end, is therefore no sign that it's stable. In the other limit, if its carbon can also become graphite with no barrier, which may be too easy, the precursor alone first goes on depositing at 625 °C in rev-vdW-DF2. Only bare C atoms and chains become graphite, so any other fragments can jam the face, and delay that by over 100 K."}, {"member": "MoI4", "note": "Any metal from the precursor by itself grows at this compound face's rates, though it would soon cover the face, so such growth may be false. MoI3 leaves as fast as its vapour pressure in the model allows at 400 to 500 °C in rev-vdW-DF2; 425 to 550 °C in r²SCAN+rVV10; 425 to 500 °C in optB88-vdW. That rate is an upper bound, and the pressure can be several powers of ten off, so any etching, onset or end of growth there is unsure. In rev-vdW-DF2 MoI4's dose is over 10,000 times its vapour pressure at 50 to 75 °C, so it would probably just condense there. The model doesn't let it, so any growth there may be false.", "rev-vdW-DF2": 698.0, "r²SCAN+rVV10": 798.0, "optB88-vdW": 673.0, "RPBE": 623.0}, {"member": "MoO2Br2", "note": "None up to 923 K in rev-vdW-DF2, r²SCAN+rVV10, optB88-vdW and RPBE. MoOBr2 or SiO leaves as fast as its vapour pressure in the model allows at 550 to 575 °C in rev-vdW-DF2; 375 °C in r²SCAN+rVV10; 575 °C in optB88-vdW. That rate is an upper bound, and the pressure can be several powers of ten off, so any etching, onset or end of growth there is unsure. Near or below the simulated amounts of O*, DFT's layers rebuild the face or react, so their saturation is unsure, and a real face may go on reacting."}, {"member": "MoO2Cl2", "note": "None up to 923 K in rev-vdW-DF2, r²SCAN+rVV10, optB88-vdW and RPBE. MoOCl2 or SiO leaves as fast as its vapour pressure in the model allows at 550 to 575 °C in rev-vdW-DF2; 350 °C in r²SCAN+rVV10; 575 °C in optB88-vdW. That rate is an upper bound, and the pressure can be several powers of ten off, so any etching, onset or end of growth there is unsure. Near or below the simulated amounts of O*, DFT's layers rebuild the face or react, so their saturation is unsure, and a real face may go on reacting."}, {"member": "MoOCl4", "note": "None up to 923 K in rev-vdW-DF2, r²SCAN+rVV10, optB88-vdW and RPBE. Near or below the simulated amounts of O*, DFT's layers rebuild the face or react, so their saturation is unsure, and a real face may go on reacting."}]}, {"quantity": "the lowest temperature at which one dose of the precursor by itself leaves a C atom a nm² in broken ligands, in K", "methods_and_checks": ["Our own mean-field simulations of thermal ALD on one face of the film, every 25 °C from 50 to 650 °C, with rate constants from plane-wave DFT: rev-vdW-DF2's structures and vibrations, and each functional's single points. Doses are 10 Pa of the precursor for 2 s and 100 Pa of each co-reactant for 10 s. optB88-vdW is close kin to rev-vdW-DF2, and RPBE has no dispersion, which can give a molecule a false barrier to landing. The model has only the film's own surface and buries free carbon only where a quantity says so, so it can miss the decomposition that ends a real window. It assumes that by-products never return, so that an uphill cycle can run, that a dose of Si or B limits itself, and that just one layer of a compound film can react in a cycle, and mixes freely. It also assumes that H and a co-reactant's own species don't crowd the precursor's, though in DFT's layers they do. Many windows rest on that, so a note gives rev-vdW-DF2's value with shared crowding where it differs. Each cycle has its own list of steps, whose choice can change a carbon-bearing precursor's growth hundreds of times, and decide whether there is any. A full layer can jam, since a step's products need their whole size in it, which can give a false lack of growth. Growth can be very sensitive to those sizes: making one residue 7% smaller cut one cycle's a hundredfold, and giving fragments that differ only in H their own sizes, in place of one, moved some onsets by over 200 K, in several functionals alike. Growth counts as the film's where it's near its composition, the precursor doesn't go on depositing with its residues, and no one foreign solid stays favoured, with over one atom a nm² of its foreign elements on the face, through all the doses (in unlimited growth, the precursor's) of the last cycle, or of most of the last ones where they swing. One usually is after some dose, so a real film may be impure. Growth doesn't count as self-limited where a longer dose of the precursor, or of a co-reactant with Al or Zn, was found to raise the deposit steeply, to several layers. All four functionals put every checked deposition from a halide, a carbonyl or RuO4 too far uphill, by about half of its enthalpy's mean size, so a lack of growth, or etching, may be false even where they agree. This model missed our pass mark against published processes (70% of each outcome right, and temperatures within 50 K, better than guessing their median and 75% in order). So did an earlier version, whose cases guided its changes. It ran at its own doses, on flat faces, and is fitted to no case, but wasn't built blind to any. Growth counted, self-limited or not, at any temperature that the paper tried, unless one foreign solid stayed favoured. The figures are rev-vdW-DF2's. Its new cases are too few for a pass. Of 6 processes that grew the metal, it grew it in 3, but all of those are just old cases with one more dose. In 6 that grew an oxide or a nitride, it grew no metal, but nothing else either. For 7 precursors, its temperatures of decomposition were a mean 219 K from the published ones (42% of the absolute temperature; +162 K with its sign), or 120 K (23%; +40 K) if their carbon can become graphite, against 85 K for guessing their median. Many of the published ones are only upper bounds, and one is disputed. On the old cases, which are no test of the changes, it grew the metal in 19 of the 24 that did (RPBE in 4, and rev-vdW-DF2 in 2 if every adsorbate crowds every other), and wrongly in 3 of the 11 that didn't. It was off by 78 K (16%; +58 K) in 18 lowest reported temperatures of growth, against 47 K for guessing, and by 267 K (50%; +255 K) in 8 of decomposition, or 126 K (24%; +37 K) with graphite, against 86 K. Temperatures outside 50 to 650 °C count as those ends, and without graphite 9 of the 15 precursors didn't decompose below 650 °C. Most of the processes that grew the metal burn the ligands of Ru, Rh or Ir, and none confirms the model's growth from a chloride, or of a silicide or an aluminide. The model also missed our pass mark on published processes for Co, Cu, Ni, Pt, W and four nitrides, with no silicide or aluminide among them. They were listed beforehand, but the model was then changed after runs on closely related cycles, and a few weren't calculated. In rev-vdW-DF2 it grew the metal in 13 of 15 that did (7 if every adsorbate crowds every other, and 4 in RPBE), though two of those were only a Cu precursor's own decomposition. The count stayed at 13 until more of nitrogen's steps were added, which made it 14, but that came after these results had been seen, so the gain is no test. It grew the metal in just 2 of 12 more that had been set aside as poorer tests. It grew a conducting nitride in 2 of 10 that did, and only from 450 °C. Of 28 that gave an oxide, another nitride or nothing, it wrongly grew the conductor in 11 (4 with that crowding), and nothing in 14. With O₂ or O₃ as the only co-reactant, all 12 processes of Co, Cu, Ni and W really gave oxides, but it gave the metal in 7. It was off by a mean 122 K (23% of the absolute temperature; +89 K with its sign) in 11 lowest reported temperatures of growth, most of all on the nitrides, against 79 K for guessing their median. In 11 temperatures of decomposition, many only bounds and none on Cu or Ni, it was off by 264 K (51%; +264 K), or 135 K (26%; +84 K) with graphite, against 66 K. Those figures count as 650 °C the 2 that didn't grow below that, and the 7 that didn't decompose (1 with graphite)."], "members": [{"member": "Mo((CH3)3CN)2(N(CH3)2)2", "note": "None up to 923 K in RPBE. Perhaps lower in rev-vdW-DF2, r²SCAN+rVV10 and optB88-vdW. Any metal from the precursor by itself grows at this compound face's rates, though it would soon cover the face, so such growth may be false. The precursor's carbon has no sink in the model's main runs, so any that stays shuts the face, and limits the growth by assumption. A lack of deposition by the precursor alone, or a window's upper end, is therefore no sign that it's stable. In the other limit, if its carbon can also become graphite with no barrier, which may be too easy, the precursor alone first goes on depositing at 475 °C in rev-vdW-DF2. Only bare C atoms and chains become graphite, so any other fragments can jam the face, and delay that by over 100 K. Near or below the simulated amounts of N*, DFT's layers rebuild the face or react, so their saturation is unsure, and a real face may go on reacting.", "rev-vdW-DF2": 323.0, "r²SCAN+rVV10": 323.0, "optB88-vdW": 323.0}, {"member": "Mo(C6H6)2", "note": "None up to 923 K in RPBE. Perhaps lower in rev-vdW-DF2, r²SCAN+rVV10 and optB88-vdW. The precursor's carbon has no sink in the model's main runs, so any that stays shuts the face, and limits the growth by assumption. A lack of deposition by the precursor alone, or a window's upper end, is therefore no sign that it's stable. In the other limit, if its carbon can also become graphite with no barrier, which may be too easy, the precursor alone first goes on depositing at 500 °C in rev-vdW-DF2. Only bare C atoms and chains become graphite, so any other fragments can jam the face, and delay that by over 100 K.", "rev-vdW-DF2": 323.0, "r²SCAN+rVV10": 323.0, "optB88-vdW": 323.0}, {"member": "Mo(CO)6", "note": "None up to 923 K in rev-vdW-DF2, r²SCAN+rVV10, optB88-vdW and RPBE. Any metal from the precursor by itself grows at this compound face's rates, though it would soon cover the face, so such growth may be false. The precursor's carbon has no sink in the model's main runs, so any that stays shuts the face, and limits the growth by assumption. A lack of deposition by the precursor alone, or a window's upper end, is therefore no sign that it's stable. In the other limit, if its carbon can also become graphite with no barrier, which may be too easy, the precursor alone first goes on depositing at 450 °C in rev-vdW-DF2. Only bare C atoms and chains become graphite, so any other fragments can jam the face, and delay that by over 100 K."}, {"member": "Mo(N(CH3)2)4", "note": "None up to 923 K in RPBE. Perhaps lower in rev-vdW-DF2, r²SCAN+rVV10 and optB88-vdW. Any metal from the precursor by itself grows at this compound face's rates, though it would soon cover the face, so such growth may be false. The precursor's carbon has no sink in the model's main runs, so any that stays shuts the face, and limits the growth by assumption. A lack of deposition by the precursor alone, or a window's upper end, is therefore no sign that it's stable. In the other limit, if its carbon can also become graphite with no barrier, which may be too easy, the precursor alone first goes on depositing at 200 °C in rev-vdW-DF2. Only bare C atoms and chains become graphite, so any other fragments can jam the face, and delay that by over 100 K.", "rev-vdW-DF2": 323.0, "r²SCAN+rVV10": 323.0, "optB88-vdW": 323.0}, {"member": "MoH2Cp2", "note": "Perhaps lower in rev-vdW-DF2, r²SCAN+rVV10 and optB88-vdW. The precursor's carbon has no sink in the model's main runs, so any that stays shuts the face, and limits the growth by assumption. A lack of deposition by the precursor alone, or a window's upper end, is therefore no sign that it's stable. In the other limit, if its carbon can also become graphite with no barrier, which may be too easy, the precursor alone first goes on depositing at 625 °C in rev-vdW-DF2. Only bare C atoms and chains become graphite, so any other fragments can jam the face, and delay that by over 100 K.", "rev-vdW-DF2": 323.0, "r²SCAN+rVV10": 323.0, "optB88-vdW": 323.0, "RPBE": 773.0}], "agreement": {"margin": 25.0, "all methods but RPBE": {"on_each_member's_sign": {"agree": 4, "disagree": 0}, "on_each_pair's_order": {"agree": 0, "disagree": 0, "too_close_to_tell": 6}}, "all methods": {"on_each_member's_sign": {"agree": 4, "disagree": 0}, "on_each_pair's_order": {"agree": 0, "disagree": 0, "too_close_to_tell": 6}}, "r²SCAN+rVV10 against rev-vdW-DF2": {"on_each_member's_sign": {"agree": 4, "disagree": 0}, "on_each_pair's_order": {"agree": 0, "disagree": 0, "too_close_to_tell": 6}, "mean_difference": 0.0, "mean_absolute_difference_as_percent_of_the_mean_size": 0.0, "mean_absolute_difference_in_changes_between_members_as_percent_of_their_mean_size": null}, "optB88-vdW against rev-vdW-DF2": {"on_each_member's_sign": {"agree": 4, "disagree": 0}, "on_each_pair's_order": {"agree": 0, "disagree": 0, "too_close_to_tell": 6}, "mean_difference": 0.0, "mean_absolute_difference_as_percent_of_the_mean_size": 0.0, "mean_absolute_difference_in_changes_between_members_as_percent_of_their_mean_size": null}}}, {"quantity": "the lowest temperature at which the precursor by itself goes on depositing if its carbon can also become graphite with no barrier, in K", "methods_and_checks": ["Our own mean-field simulations of thermal ALD on one face of the film, every 25 °C from 50 to 650 °C, with rate constants from plane-wave DFT: rev-vdW-DF2's structures and vibrations, and each functional's single points. Doses are 10 Pa of the precursor for 2 s and 100 Pa of each co-reactant for 10 s. optB88-vdW is close kin to rev-vdW-DF2, and RPBE has no dispersion, which can give a molecule a false barrier to landing. The model has only the film's own surface and buries free carbon only where a quantity says so, so it can miss the decomposition that ends a real window. It assumes that by-products never return, so that an uphill cycle can run, that a dose of Si or B limits itself, and that just one layer of a compound film can react in a cycle, and mixes freely. It also assumes that H and a co-reactant's own species don't crowd the precursor's, though in DFT's layers they do. Many windows rest on that, so a note gives rev-vdW-DF2's value with shared crowding where it differs. Each cycle has its own list of steps, whose choice can change a carbon-bearing precursor's growth hundreds of times, and decide whether there is any. A full layer can jam, since a step's products need their whole size in it, which can give a false lack of growth. Growth can be very sensitive to those sizes: making one residue 7% smaller cut one cycle's a hundredfold, and giving fragments that differ only in H their own sizes, in place of one, moved some onsets by over 200 K, in several functionals alike. Growth counts as the film's where it's near its composition, the precursor doesn't go on depositing with its residues, and no one foreign solid stays favoured, with over one atom a nm² of its foreign elements on the face, through all the doses (in unlimited growth, the precursor's) of the last cycle, or of most of the last ones where they swing. One usually is after some dose, so a real film may be impure. Growth doesn't count as self-limited where a longer dose of the precursor, or of a co-reactant with Al or Zn, was found to raise the deposit steeply, to several layers. All four functionals put every checked deposition from a halide, a carbonyl or RuO4 too far uphill, by about half of its enthalpy's mean size, so a lack of growth, or etching, may be false even where they agree. This model missed our pass mark against published processes (70% of each outcome right, and temperatures within 50 K, better than guessing their median and 75% in order). So did an earlier version, whose cases guided its changes. It ran at its own doses, on flat faces, and is fitted to no case, but wasn't built blind to any. Growth counted, self-limited or not, at any temperature that the paper tried, unless one foreign solid stayed favoured. The figures are rev-vdW-DF2's. Its new cases are too few for a pass. Of 6 processes that grew the metal, it grew it in 3, but all of those are just old cases with one more dose. In 6 that grew an oxide or a nitride, it grew no metal, but nothing else either. For 7 precursors, its temperatures of decomposition were a mean 219 K from the published ones (42% of the absolute temperature; +162 K with its sign), or 120 K (23%; +40 K) if their carbon can become graphite, against 85 K for guessing their median. Many of the published ones are only upper bounds, and one is disputed. On the old cases, which are no test of the changes, it grew the metal in 19 of the 24 that did (RPBE in 4, and rev-vdW-DF2 in 2 if every adsorbate crowds every other), and wrongly in 3 of the 11 that didn't. It was off by 78 K (16%; +58 K) in 18 lowest reported temperatures of growth, against 47 K for guessing, and by 267 K (50%; +255 K) in 8 of decomposition, or 126 K (24%; +37 K) with graphite, against 86 K. Temperatures outside 50 to 650 °C count as those ends, and without graphite 9 of the 15 precursors didn't decompose below 650 °C. Most of the processes that grew the metal burn the ligands of Ru, Rh or Ir, and none confirms the model's growth from a chloride, or of a silicide or an aluminide. The model also missed our pass mark on published processes for Co, Cu, Ni, Pt, W and four nitrides, with no silicide or aluminide among them. They were listed beforehand, but the model was then changed after runs on closely related cycles, and a few weren't calculated. In rev-vdW-DF2 it grew the metal in 13 of 15 that did (7 if every adsorbate crowds every other, and 4 in RPBE), though two of those were only a Cu precursor's own decomposition. The count stayed at 13 until more of nitrogen's steps were added, which made it 14, but that came after these results had been seen, so the gain is no test. It grew the metal in just 2 of 12 more that had been set aside as poorer tests. It grew a conducting nitride in 2 of 10 that did, and only from 450 °C. Of 28 that gave an oxide, another nitride or nothing, it wrongly grew the conductor in 11 (4 with that crowding), and nothing in 14. With O₂ or O₃ as the only co-reactant, all 12 processes of Co, Cu, Ni and W really gave oxides, but it gave the metal in 7. It was off by a mean 122 K (23% of the absolute temperature; +89 K with its sign) in 11 lowest reported temperatures of growth, most of all on the nitrides, against 79 K for guessing their median. In 11 temperatures of decomposition, many only bounds and none on Cu or Ni, it was off by 264 K (51%; +264 K), or 135 K (26%; +84 K) with graphite, against 66 K. Those figures count as 650 °C the 2 that didn't grow below that, and the 7 that didn't decompose (1 with graphite)."], "members": [{"member": "Mo((CH3)3CN)2(N(CH3)2)2", "note": "No temperature can be given in RPBE. Any metal from the precursor by itself grows at this compound face's rates, though it would soon cover the face, so such growth may be false. The precursor's carbon has no sink in the model's main runs, so any that stays shuts the face, and limits the growth by assumption. A lack of deposition by the precursor alone, or a window's upper end, is therefore no sign that it's stable. In the other limit, if its carbon can also become graphite with no barrier, which may be too easy, the precursor alone first goes on depositing at 475 °C in rev-vdW-DF2. Only bare C atoms and chains become graphite, so any other fragments can jam the face, and delay that by over 100 K. Near or below the simulated amounts of N*, DFT's layers rebuild the face or react, so their saturation is unsure, and a real face may go on reacting.", "rev-vdW-DF2": 748.0, "r²SCAN+rVV10": 823.0, "optB88-vdW": 798.0}, {"member": "Mo(C6H6)2", "note": "No temperature can be given in RPBE. The precursor's carbon has no sink in the model's main runs, so any that stays shuts the face, and limits the growth by assumption. A lack of deposition by the precursor alone, or a window's upper end, is therefore no sign that it's stable. In the other limit, if its carbon can also become graphite with no barrier, which may be too easy, the precursor alone first goes on depositing at 500 °C in rev-vdW-DF2. Only bare C atoms and chains become graphite, so any other fragments can jam the face, and delay that by over 100 K.", "rev-vdW-DF2": 773.0, "r²SCAN+rVV10": 823.0, "optB88-vdW": 773.0}, {"member": "Mo(CO)6", "note": "No temperature can be given in RPBE. Any metal from the precursor by itself grows at this compound face's rates, though it would soon cover the face, so such growth may be false. The precursor's carbon has no sink in the model's main runs, so any that stays shuts the face, and limits the growth by assumption. A lack of deposition by the precursor alone, or a window's upper end, is therefore no sign that it's stable. In the other limit, if its carbon can also become graphite with no barrier, which may be too easy, the precursor alone first goes on depositing at 450 °C in rev-vdW-DF2. Only bare C atoms and chains become graphite, so any other fragments can jam the face, and delay that by over 100 K.", "rev-vdW-DF2": 723.0, "r²SCAN+rVV10": 648.0}, {"member": "Mo(N(CH3)2)4", "note": "No temperature can be given in RPBE. Any metal from the precursor by itself grows at this compound face's rates, though it would soon cover the face, so such growth may be false. The precursor's carbon has no sink in the model's main runs, so any that stays shuts the face, and limits the growth by assumption. A lack of deposition by the precursor alone, or a window's upper end, is therefore no sign that it's stable. In the other limit, if its carbon can also become graphite with no barrier, which may be too easy, the precursor alone first goes on depositing at 200 °C in rev-vdW-DF2. Only bare C atoms and chains become graphite, so any other fragments can jam the face, and delay that by over 100 K.", "rev-vdW-DF2": 473.0, "r²SCAN+rVV10": 498.0, "optB88-vdW": 473.0}, {"member": "MoH2Cp2", "note": "No temperature can be given in r²SCAN+rVV10 and RPBE. The precursor's carbon has no sink in the model's main runs, so any that stays shuts the face, and limits the growth by assumption. A lack of deposition by the precursor alone, or a window's upper end, is therefore no sign that it's stable. In the other limit, if its carbon can also become graphite with no barrier, which may be too easy, the precursor alone first goes on depositing at 625 °C in rev-vdW-DF2. Only bare C atoms and chains become graphite, so any other fragments can jam the face, and delay that by over 100 K.", "rev-vdW-DF2": 898.0, "optB88-vdW": 848.0}]}, {"quantity": "the width of the film's window of self-limited growth up to 400 °C, in K (25 for each temperature in it)", "methods_and_checks": ["Our own mean-field simulations of thermal ALD on one face of the film, every 25 °C from 50 to 650 °C, with rate constants from plane-wave DFT: rev-vdW-DF2's structures and vibrations, and each functional's single points. Doses are 10 Pa of the precursor for 2 s and 100 Pa of each co-reactant for 10 s. optB88-vdW is close kin to rev-vdW-DF2, and RPBE has no dispersion, which can give a molecule a false barrier to landing. The model has only the film's own surface and buries free carbon only where a quantity says so, so it can miss the decomposition that ends a real window. It assumes that by-products never return, so that an uphill cycle can run, that a dose of Si or B limits itself, and that just one layer of a compound film can react in a cycle, and mixes freely. It also assumes that H and a co-reactant's own species don't crowd the precursor's, though in DFT's layers they do. Many windows rest on that, so a note gives rev-vdW-DF2's value with shared crowding where it differs. Each cycle has its own list of steps, whose choice can change a carbon-bearing precursor's growth hundreds of times, and decide whether there is any. A full layer can jam, since a step's products need their whole size in it, which can give a false lack of growth. Growth can be very sensitive to those sizes: making one residue 7% smaller cut one cycle's a hundredfold, and giving fragments that differ only in H their own sizes, in place of one, moved some onsets by over 200 K, in several functionals alike. Growth counts as the film's where it's near its composition, the precursor doesn't go on depositing with its residues, and no one foreign solid stays favoured, with over one atom a nm² of its foreign elements on the face, through all the doses (in unlimited growth, the precursor's) of the last cycle, or of most of the last ones where they swing. One usually is after some dose, so a real film may be impure. Growth doesn't count as self-limited where a longer dose of the precursor, or of a co-reactant with Al or Zn, was found to raise the deposit steeply, to several layers. All four functionals put every checked deposition from a halide, a carbonyl or RuO4 too far uphill, by about half of its enthalpy's mean size, so a lack of growth, or etching, may be false even where they agree. This model missed our pass mark against published processes (70% of each outcome right, and temperatures within 50 K, better than guessing their median and 75% in order). So did an earlier version, whose cases guided its changes. It ran at its own doses, on flat faces, and is fitted to no case, but wasn't built blind to any. Growth counted, self-limited or not, at any temperature that the paper tried, unless one foreign solid stayed favoured. The figures are rev-vdW-DF2's. Its new cases are too few for a pass. Of 6 processes that grew the metal, it grew it in 3, but all of those are just old cases with one more dose. In 6 that grew an oxide or a nitride, it grew no metal, but nothing else either. For 7 precursors, its temperatures of decomposition were a mean 219 K from the published ones (42% of the absolute temperature; +162 K with its sign), or 120 K (23%; +40 K) if their carbon can become graphite, against 85 K for guessing their median. Many of the published ones are only upper bounds, and one is disputed. On the old cases, which are no test of the changes, it grew the metal in 19 of the 24 that did (RPBE in 4, and rev-vdW-DF2 in 2 if every adsorbate crowds every other), and wrongly in 3 of the 11 that didn't. It was off by 78 K (16%; +58 K) in 18 lowest reported temperatures of growth, against 47 K for guessing, and by 267 K (50%; +255 K) in 8 of decomposition, or 126 K (24%; +37 K) with graphite, against 86 K. Temperatures outside 50 to 650 °C count as those ends, and without graphite 9 of the 15 precursors didn't decompose below 650 °C. Most of the processes that grew the metal burn the ligands of Ru, Rh or Ir, and none confirms the model's growth from a chloride, or of a silicide or an aluminide. The model also missed our pass mark on published processes for Co, Cu, Ni, Pt, W and four nitrides, with no silicide or aluminide among them. They were listed beforehand, but the model was then changed after runs on closely related cycles, and a few weren't calculated. In rev-vdW-DF2 it grew the metal in 13 of 15 that did (7 if every adsorbate crowds every other, and 4 in RPBE), though two of those were only a Cu precursor's own decomposition. The count stayed at 13 until more of nitrogen's steps were added, which made it 14, but that came after these results had been seen, so the gain is no test. It grew the metal in just 2 of 12 more that had been set aside as poorer tests. It grew a conducting nitride in 2 of 10 that did, and only from 450 °C. Of 28 that gave an oxide, another nitride or nothing, it wrongly grew the conductor in 11 (4 with that crowding), and nothing in 14. With O₂ or O₃ as the only co-reactant, all 12 processes of Co, Cu, Ni and W really gave oxides, but it gave the metal in 7. It was off by a mean 122 K (23% of the absolute temperature; +89 K with its sign) in 11 lowest reported temperatures of growth, most of all on the nitrides, against 79 K for guessing their median. In 11 temperatures of decomposition, many only bounds and none on Cu or Ni, it was off by 264 K (51%; +264 K), or 135 K (26%; +84 K) with graphite, against 66 K. Those figures count as 650 °C the 2 that didn't grow below that, and the 7 that didn't decompose (1 with graphite)."], "members": [{"member": "Mo((CH3)3CN)2(N(CH3)2)2", "note": "Any metal from the precursor by itself grows at this compound face's rates, though it would soon cover the face, so such growth may be false. The precursor's carbon has no sink in the model's main runs, so any that stays shuts the face, and limits the growth by assumption. A lack of deposition by the precursor alone, or a window's upper end, is therefore no sign that it's stable. In the other limit, if its carbon can also become graphite with no barrier, which may be too easy, the precursor alone first goes on depositing at 475 °C in rev-vdW-DF2. Only bare C atoms and chains become graphite, so any other fragments can jam the face, and delay that by over 100 K. Near or below the simulated amounts of N*, DFT's layers rebuild the face or react, so their saturation is unsure, and a real face may go on reacting.", "rev-vdW-DF2": 0.0, "r²SCAN+rVV10": 0.0, "optB88-vdW": 0.0, "RPBE": 0.0}, {"member": "Mo(C6H6)2", "note": "The precursor's carbon has no sink in the model's main runs, so any that stays shuts the face, and limits the growth by assumption. A lack of deposition by the precursor alone, or a window's upper end, is therefore no sign that it's stable. In the other limit, if its carbon can also become graphite with no barrier, which may be too easy, the precursor alone first goes on depositing at 500 °C in rev-vdW-DF2. Only bare C atoms and chains become graphite, so any other fragments can jam the face, and delay that by over 100 K. ", "rev-vdW-DF2": 0.0, "r²SCAN+rVV10": 0.0, "optB88-vdW": 0.0, "RPBE": 0.0}, {"member": "Mo(CO)6", "note": "Any metal from the precursor by itself grows at this compound face's rates, though it would soon cover the face, so such growth may be false. The precursor's carbon has no sink in the model's main runs, so any that stays shuts the face, and limits the growth by assumption. A lack of deposition by the precursor alone, or a window's upper end, is therefore no sign that it's stable. In the other limit, if its carbon can also become graphite with no barrier, which may be too easy, the precursor alone first goes on depositing at 450 °C in rev-vdW-DF2. Only bare C atoms and chains become graphite, so any other fragments can jam the face, and delay that by over 100 K. ", "rev-vdW-DF2": 0.0, "r²SCAN+rVV10": 0.0, "optB88-vdW": 0.0, "RPBE": 0.0}, {"member": "Mo(N(CH3)2)4", "note": "Any metal from the precursor by itself grows at this compound face's rates, though it would soon cover the face, so such growth may be false. The precursor's carbon has no sink in the model's main runs, so any that stays shuts the face, and limits the growth by assumption. A lack of deposition by the precursor alone, or a window's upper end, is therefore no sign that it's stable. In the other limit, if its carbon can also become graphite with no barrier, which may be too easy, the precursor alone first goes on depositing at 200 °C in rev-vdW-DF2. Only bare C atoms and chains become graphite, so any other fragments can jam the face, and delay that by over 100 K. ", "rev-vdW-DF2": 0.0, "r²SCAN+rVV10": 0.0, "optB88-vdW": 0.0, "RPBE": 0.0}, {"member": "MoBr4", "note": "Any metal from the precursor by itself grows at this compound face's rates, though it would soon cover the face, so such growth may be false. MoBr3 leaves as fast as its vapour pressure in the model allows at 350 to 450 °C in rev-vdW-DF2; 400 to 500 °C in r²SCAN+rVV10; 375 to 475 °C in optB88-vdW. That rate is an upper bound, and the pressure can be several powers of ten off, so any etching, onset or end of growth there is unsure.", "rev-vdW-DF2": 0.0, "r²SCAN+rVV10": 0.0, "optB88-vdW": 0.0, "RPBE": 0.0}, {"member": "MoCl4", "note": "MoCl3 leaves as fast as its vapour pressure in the model allows at 350 to 400 °C in rev-vdW-DF2; 350 to 425 °C in r²SCAN+rVV10; 375 to 425 °C in optB88-vdW. That rate is an upper bound, and the pressure can be several powers of ten off, so any etching, onset or end of growth there is unsure.", "rev-vdW-DF2": 0.0, "r²SCAN+rVV10": 0.0, "optB88-vdW": 0.0, "RPBE": 0.0}, {"member": "MoCl5", "note": "MoCl4 leaves as fast as its vapour pressure in the model allows at 50 to 75 °C in optB88-vdW. That rate is an upper bound, and the pressure can be several powers of ten off, so any etching, onset or end of growth there is unsure. In rev-vdW-DF2 at 200 to 400 °C a dose converts or removes nearly all of the main solid in the one layer within reach, so with a deeper reach it might go on.", "rev-vdW-DF2": 0.0, "r²SCAN+rVV10": 0.0, "optB88-vdW": 0.0, "RPBE": 0.0}, {"member": "MoF5", "note": "Any metal from the precursor by itself grows at this compound face's rates, though it would soon cover the face, so such growth may be false. MoF4 leaves as fast as its vapour pressure in the model allows at 100 to 150 °C in rev-vdW-DF2; 200 to 275 °C in r²SCAN+rVV10; 150 to 225 °C in optB88-vdW. That rate is an upper bound, and the pressure can be several powers of ten off, so any etching, onset or end of growth there is unsure. Growth counts as self-limited at 300 to 650 °C in r²SCAN+rVV10, though it's unlimited at a lower temperature. Only thresholds tell the two apart, so it may still rise in step with the dose. In rev-vdW-DF2 at 250 to 400 °C a dose converts or removes nearly all of the main solid in the one layer within reach, so with a deeper reach it might go on. Near or below the simulated amounts of F*, DFT's layers rebuild the face or react, so their saturation is unsure, and a real face may go on reacting.", "rev-vdW-DF2": 0.0, "r²SCAN+rVV10": 0.0, "optB88-vdW": 0.0, "RPBE": 0.0}, {"member": "MoF6", "note": "In rev-vdW-DF2 at 300 to 400 °C a dose converts or removes nearly all of the main solid in the one layer within reach, so with a deeper reach it might go on. Near or below the simulated amounts of F*, DFT's layers rebuild the face or react, so their saturation is unsure, and a real face may go on reacting.", "rev-vdW-DF2": 0.0, "r²SCAN+rVV10": 0.0, "optB88-vdW": 0.0, "RPBE": 0.0}, {"member": "MoH2Cp2", "note": "The precursor's carbon has no sink in the model's main runs, so any that stays shuts the face, and limits the growth by assumption. A lack of deposition by the precursor alone, or a window's upper end, is therefore no sign that it's stable. In the other limit, if its carbon can also become graphite with no barrier, which may be too easy, the precursor alone first goes on depositing at 625 °C in rev-vdW-DF2. Only bare C atoms and chains become graphite, so any other fragments can jam the face, and delay that by over 100 K. ", "rev-vdW-DF2": 0.0, "r²SCAN+rVV10": 0.0, "optB88-vdW": 0.0, "RPBE": 0.0}, {"member": "MoI4", "note": "Any metal from the precursor by itself grows at this compound face's rates, though it would soon cover the face, so such growth may be false. MoI3 leaves as fast as its vapour pressure in the model allows at 400 to 500 °C in rev-vdW-DF2; 425 to 550 °C in r²SCAN+rVV10; 425 to 525 °C in optB88-vdW. That rate is an upper bound, and the pressure can be several powers of ten off, so any etching, onset or end of growth there is unsure. In rev-vdW-DF2 MoI4's dose is over 10,000 times its vapour pressure at 50 to 75 °C, so it would probably just condense there. The model doesn't let it, so any growth there may be false.", "rev-vdW-DF2": 0.0, "r²SCAN+rVV10": 0.0, "optB88-vdW": 0.0, "RPBE": 0.0}, {"member": "MoO2Br2", "note": "MoOBr2 or SiO leaves as fast as its vapour pressure in the model allows at 550 to 650 °C in rev-vdW-DF2; 375 °C in r²SCAN+rVV10; 550 to 650 °C in optB88-vdW; 425 to 550 °C in RPBE. That rate is an upper bound, and the pressure can be several powers of ten off, so any etching, onset or end of growth there is unsure. Near or below the simulated amounts of O*, DFT's layers rebuild the face or react, so their saturation is unsure, and a real face may go on reacting.", "rev-vdW-DF2": 0.0, "r²SCAN+rVV10": 0.0, "optB88-vdW": 0.0, "RPBE": 0.0}, {"member": "MoO2Cl2", "note": "MoOCl2 or SiO leaves as fast as its vapour pressure in the model allows at 550 to 650 °C in rev-vdW-DF2; 350 °C in r²SCAN+rVV10; 550 to 650 °C in optB88-vdW; 425 to 550 °C in RPBE. That rate is an upper bound, and the pressure can be several powers of ten off, so any etching, onset or end of growth there is unsure. Near or below the simulated amounts of O*, DFT's layers rebuild the face or react, so their saturation is unsure, and a real face may go on reacting.", "rev-vdW-DF2": 0.0, "r²SCAN+rVV10": 0.0, "optB88-vdW": 0.0, "RPBE": 0.0}, {"member": "MoOCl4", "note": "SiO leaves as fast as its vapour pressure in the model allows at 550 to 650 °C in rev-vdW-DF2; 550 to 650 °C in optB88-vdW; 425 to 475 °C in RPBE. That rate is an upper bound, and the pressure can be several powers of ten off, so any etching, onset or end of growth there is unsure. Up to 400 °C the film is etched as MoOCl3 in only some functionals (250 to 400 °C in RPBE), so that may be their error. Near or below the simulated amounts of O*, DFT's layers rebuild the face or react, so their saturation is unsure, and a real face may go on reacting.", "rev-vdW-DF2": 0.0, "r²SCAN+rVV10": 0.0, "optB88-vdW": 0.0, "RPBE": 0.0}], "agreement": {"margin": 25.0, "all methods but RPBE": {"on_each_member's_sign": {"agree": 0, "disagree": 0, "too_close_to_tell": 14}, "on_each_pair's_order": {"agree": 0, "disagree": 0, "too_close_to_tell": 91}}, "all methods": {"on_each_member's_sign": {"agree": 0, "disagree": 0, "too_close_to_tell": 14}, "on_each_pair's_order": {"agree": 0, "disagree": 0, "too_close_to_tell": 91}}, "r²SCAN+rVV10 against rev-vdW-DF2": {"on_each_member's_sign": {"agree": 0, "disagree": 0, "too_close_to_tell": 14}, "on_each_pair's_order": {"agree": 0, "disagree": 0, "too_close_to_tell": 91}, "mean_difference": 0.0, "mean_absolute_difference_as_percent_of_the_mean_size": null, "mean_absolute_difference_in_changes_between_members_as_percent_of_their_mean_size": null}, "optB88-vdW against rev-vdW-DF2": {"on_each_member's_sign": {"agree": 0, "disagree": 0, "too_close_to_tell": 14}, "on_each_pair's_order": {"agree": 0, "disagree": 0, "too_close_to_tell": 91}, "mean_difference": 0.0, "mean_absolute_difference_as_percent_of_the_mean_size": null, "mean_absolute_difference_in_changes_between_members_as_percent_of_their_mean_size": null}, "RPBE against rev-vdW-DF2": {"on_each_member's_sign": {"agree": 0, "disagree": 0, "too_close_to_tell": 14}, "on_each_pair's_order": {"agree": 0, "disagree": 0, "too_close_to_tell": 91}, "mean_difference": 0.0, "mean_absolute_difference_as_percent_of_the_mean_size": null, "mean_absolute_difference_in_changes_between_members_as_percent_of_their_mean_size": null}}}]}